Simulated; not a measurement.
{"reaction": "Mo((CH3)3CN)2Cl2 + HCOOH → Mo((CH3)3CN)2(HCOO)Cl + HCl", "what": "Protolysis in the gas: the HCOO of HCOOH takes the place of Cl on Mo, and that leaves with its H.", "abbreviations": {"(CH3)3CN": "tert-butylimido, bound by N", "HCOO": "formate"}, "about": "One reaction of two uncharged molecules in the gas. The first is a precursor for atomic layer or chemical vapour deposition, a fragment of one or the product of its earlier exchanges, and the other a co-reactant, etchant, by-product or radical that it may meet. Such reactions run where doses overlap, and are only analogues of those on a surface. The reaction was listed by rule, so the same pair may react faster in another way, and its molecules may never have been made. Each is taken as a monomer, though some, such as BH3 and many of Al's, dimerise. Formulas show which atoms are joined, and no multiple bonds.", "method": {"program": "PySCF 2.15.1, in Gaussian basis sets with density fitting. Elements beyond Kr have scalar-relativistic core potentials, and lighter ones no relativity.", "search": "The learned potential OrbMol-v2 searched each molecule's shapes, conformers and spins. It sought the path from random guesses with the bonds half made, and by drawing the free molecules together, and followed each saddle down on both sides. Isomers of one complex are taken to interconvert freely.", "structures": "The lowest few forms of each molecule and the lowest path's saddles were relaxed in ωB97X-D3(BJ), in def2-TZVP with def2-SVP on C and H. So were that path's intermediates, and the reactants' complex and the deepest one where the potential binds them by over 34 kJ/mol, in one whole spin. That functional also gave the harmonic vibrations (by finite differences), the dipoles, the Mayer bond orders and the Hirshfeld charges, whose free atoms are spherical, spin-restricted Hartree–Fock ones.", "energies": "Single points on those structures in def2-TZVPD, with no counterpoise correction. ωB97M-V is the main method, and each molecule has the spin that is lowest in it. Open shells are unrestricted, and so is a singlet saddle, pair's complex or molecule with a partly filled d shell, where ωB97X-D3(BJ) finds that lower. Those states were tested for stability only in that functional, from which the others start. The d⁰ molecules of Cr, Ru and Os were tested too, unless a doubt says otherwise, but are taken as open shells only where all four functionals prefer that by 8 kJ/mol or more, since exact exchange favours it. Other singlet molecules are restricted and untested. r²SCAN has no exact exchange, and usually puts barriers too low. Spin–orbit coupling is left out, but for the levels of free O, OH and halogen atoms, which are from separate first-order PBE0 runs in our DFT code.", "thermal_terms": "Ideal gases at 1 bar, of rigid rotors with unscaled harmonic vibrations, each in one conformer. The entropy of modes under about 100 cm⁻¹ is damped by Grimme's formula. All the methods share these terms.", "rates": "Transition-state theory from the free reactants over each saddle, with Eckart's tunnelling. That is in series with their meeting, as hard spheres 5 Å across, and with the products' parting, by detailed balance with such a meeting (or for a single product, with its falling apart at kT/h). They're forward rates, in the limit of high pressure, with any complex in a steady state. An error of 10 kJ/mol changes one eightfold at 300 °C. The shared entropies' error can be tenfold too, and isn't in the spread."}, "known_errors": ["Against measurements on small molecules, ωB97M-V missed three of our five marks. Its reaction enthalpies are off by 7 kJ/mol on average (8%) in 27 cases with no transition metal, which passed, and by 20 (24%) in 14 with one, which missed. Its 16 rates of abstraction are off threefold on average, which passed. Its 12 other rates are off twentyfold, and their changes between like cases by 106%, which missed. The worst are its only two of transition metals: Ti(NMe2)4 with NH3 is ten million times too slow, for no known reason, and Fe(CO)4 with H2, which changes spin, 20,000 times too fast. Its 20 activation energies are off by 7 kJ/mol (42%), which missed. In that order CCSD(T), which lacks that Ti case, is off by 6%, 16%, elevenfold, eightfold and 21%. Four more cases have no calculated rate. Nearly all the rates are of silanes and germanes, and none is of Mo, W, Ru, Rh or Ir, nor of an exchange between centres, a silylation, an addition to an oxo or a transfer of O.", "In 47 random cases with a rate, most of them small, a separate search from other random starts gave one over ten times higher in 1 (2%), by 300,000 times, and over ten times lower in 2.", "DFT refines only the potential's lowest saddle for a stage, unless that fails. "], "molecules": {"Mo((CH3)3CN)2Cl2": {"spin": "singlet", "reacting_bonds": ["Mo–Cl 2.29 Å, order 0.93"], "charges_e": ["Mo +0.70"], "dipole_D": 4.98, "symmetry_number": 2}, "HCOOH": {"spin": "singlet", "reacting_bonds": ["H–O 0.97 Å, order 0.95"], "dipole_D": 1.52, "symmetry_number": 1}, "Mo((CH3)3CN)2(HCOO)Cl": {"spin": "singlet", "reacting_bonds": ["Mo–O 2.16 Å, order 0.48; summed over that group's 2 donor atoms, 0.89"], "charges_e": ["Mo +0.75"], "dipole_D": 4.57, "symmetry_number": 1}, "HCl": {"spin": "singlet", "reacting_bonds": ["H–Cl 1.28 Å, order 0.99"], "dipole_D": 1.26, "symmetry_number": 1}}, "reaction_enthalpy_at_298_K_kJ_mol": {"ωB97M-V": 17.5, "PW6B95-D3(BJ)": 24.7, "PBE0-D3(BJ)": 29.1, "r²SCAN-D4": 21.9, "range": "11.6 kJ/mol, 50% of their mean size", "signs": "agree"}, "of_which_zero_point_kJ_mol": -11.1, "reaction_entropy_at_298_K_J_mol_K": -25.3, "ωB97M-V_reaction_free_energy_at_1_bar_kJ_mol": {"100 °C": 27.1, "200 °C": 29.8, "300 °C": 32.3, "400 °C": 34.8}, "paths": [{"whole_spin": "singlet", "tries": 200, "path": "The lowest found. A lower one may exist.", "stages": [{"saddle_between": "the reactants' complex and the products' complex, by descents on the potential, whose saddle is like this one", "imaginary_mode_cm-1": "103i", "enthalpy_over_the_free_reactants_at_298_K_kJ_mol": {"ωB97M-V": 20.7, "PW6B95-D3(BJ)": 23.1, "PBE0-D3(BJ)": 20.6, "r²SCAN-D4": 13.7, "range": "9.4 kJ/mol, 48% of their mean size", "signs": "agree"}, "of_which_zero_point_kJ_mol": -6.7, "entropy_at_298_K_J_mol_K": -179.1, "parting": ["Mo–Cl 3.16 Å, order 0.28", "H–O 1.51 Å, order 0.18"], "forming": ["Mo–O 2.01 Å, order 0.47", "H–Cl 1.36 Å, order 0.78"], "charge_on_the_first_reactants_atoms_e": 0.11, "structure_Å": "Mo 0.00 0.00 0.00; C 0.95 -2.62 2.55; H 1.03 -3.56 3.11; H 1.96 -2.25 2.34; H 0.42 -1.89 3.18; C 0.18 -2.86 1.25; C 0.91 -3.88 0.37; H 0.36 -4.04 -0.58; H 0.98 -4.85 0.90; H 1.92 -3.53 0.13; C -1.26 -3.29 1.53; H -1.27 -4.25 2.08; H -1.78 -2.54 2.14; H -1.82 -3.42 0.59; N 0.09 -1.63 0.48; C 0.07 3.06 2.64; H -0.89 3.33 2.17; H 0.10 3.49 3.66; H 0.88 3.51 2.05; C 0.23 1.54 2.70; C -0.93 0.91 3.48; H -0.83 -0.19 3.51; H -1.89 1.15 3.00; H -0.94 1.28 4.51; C 1.59 1.16 3.30; H 1.72 0.07 3.31; H 2.41 1.61 2.72; H 1.65 1.53 4.34; N 0.17 1.05 1.33; Cl 3.10 -0.34 0.50; Cl -2.22 0.22 -0.52; O 0.90 0.49 -1.73; C 1.77 0.05 -2.59; H 1.55 0.34 -3.63; O 2.76 -0.62 -2.33; H 3.04 -0.58 -0.84"}], "lowest_complexes_found": [{"what": "the reactants' complex", "enthalpy_over_the_free_reactants_at_298_K_kJ_mol": {"ωB97M-V": -44.6, "PW6B95-D3(BJ)": -38.9, "PBE0-D3(BJ)": -39.3, "r²SCAN-D4": -41.4, "range": "5.7 kJ/mol, 14% of their mean size", "signs": "agree"}, "entropy_at_298_K_J_mol_K": -173.5, "parting": ["Mo–Cl 2.40 Å, order 0.80", "H–O 1.00 Å, order 0.86"], "forming": ["Mo–O 2.34 Å, order 0.27", "H–Cl 2.07 Å, order 0.14"], "charge_on_the_first_reactants_atoms_e": -0.09}]}], "rates": {"°C": [100, 200, 300, 400], "log10_rate_constant_cm3_per_molecule_and_s": {"ωB97M-V": [-18.7, -18.0, -17.4, -17.0], "PW6B95-D3(BJ)": [-19.1, -18.2, -17.7, -17.2], "PBE0-D3(BJ)": [-18.7, -18.0, -17.4, -17.0], "r²SCAN-D4": [-17.7, -17.2, -16.8, -16.5], "range": [1.4, 1.0, 0.9, 0.7]}, "ωB97M-V_log10_chance_per_collision": [-9.3, -8.6, -8.1, -7.7], "ωB97M-V_limited_at_300_°C_by": "a saddle", "ωB97M-V_tunnelling_factor_at_the_highest_saddle": [1.0, 1.0, 1.0, 1.0]}, "doubts": ["Some of these results are doubtful; see the notes after them."], "notes_on_the_results": {"doubts": ["DFT didn't confirm the potential's lowest saddle for a stage of the singlet path, so the one given is from its next, which was up to 39 kJ/mol higher."]}, "run_times": ["search over shapes, conformers and spins, with the learned potential OrbMol-v2, 2 runs (31 to 34 atoms): 95 to 172 s each on 16 vCPUs (Intel Xeon).", "ωB97X-D3(BJ) relaxations and vibrations, and single points in four functionals, in PySCF, 2 runs (31 to 34 atoms): 3,933 to 8,206 s each on 16 vCPUs (AMD EPYC).", "search over shapes, conformers and spins, with the learned potential OrbMol-v2, 2 runs (2 to 5 atoms): 10 to 21 s each on 4 vCPUs (AMD EPYC).", "ωB97X-D3(BJ) relaxations and vibrations, and single points in four functionals, in PySCF, 2 runs (2 to 5 atoms): 8 to 63 s each on 4 vCPUs (AMD EPYC).", "search for a reaction's path, with the learned potential OrbMol-v2, 2 runs (36 atoms): 2,146 to 2,505 s each on 16 vCPUs (AMD EPYC).", "ωB97X-D3(BJ) saddle search and vibrations, and single points in four functionals, in PySCF (36 atoms): 25,489 s on 32 vCPUs (AMD EPYC).", "ωB97X-D3(BJ) relaxation of a complex, its vibrations, and single points in four functionals, in PySCF (36 atoms): 9,709 s on 32 vCPUs (AMD EPYC)."]}